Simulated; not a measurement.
{"formula": "AgAlP2S6", "space_group": "Fdd2", "property": "band gap", "method": {"name": "HSE06, without phonons or spin–orbit coupling, but for the values that name the coupling", "program": "dft", "known_error": "In our tests on 80 compounds of Cu or Ag, HSE06 missed the measured gap by 0.35 eV on average, and was usually too narrow."}, "structure": {"cell": {"a": 7.941, "b": 10.835, "c": 20.786}, "sites": [["Ag", "8a", 0, 0, 0], ["Al", "8a", 0, 0, 0.3304], ["P", "16b", 0.1132, 0.4408, 0.671], ["S", "16b", 0.0054, 0.2762, 0.8421], ["S", "16b", 0.0205, 0.2442, 0.5043], ["S", "16b", 0.0297, 0.265, 0.6643]], "relaxed_in": "r²SCAN", "starting_structure": "a guess, made by putting other elements into another crystal's structure, and relaxing or resizing it with learned potentials"}, "values": {"band_gap_eV": 3.16, "gap_type": "direct", "valence_top_at": "Γ", "conduction_bottom_at": "Γ", "least_direct_gap_eV": 3.16, "band_gap_with_spin_orbit_eV": 3.15}, "ground_state": {"method": "r²SCAN", "program": "dft", "energy_above_hull_meV_per_atom": 0, "band_gap_eV": 2.47, "magnetic_order": "none"}, "notes_on_the_results": {"notes": ["The gap with spin–orbit coupling is HSE06's, less the 0.01 eV that the coupling takes from the gap in r²SCAN on this structure."]}, "run_times": {"this_property": ["HSE06 single point with band energies (20 atoms, 32 k-points, bands at 2 k-points): 56 s on 16 vCPUs (AMD EPYC).", "r²SCAN+SOC single point with band energies (20 atoms, 32 k-points, with a search for the band edges over many further k-points): 90 s on 16 vCPUs (AMD EPYC).", "Together these used 39 vCPU-minutes.", "Of these, the runs added for a study of the band edges with spin–orbit coupling (methods run: r²SCAN+SOC) used 24 vCPU-minutes.", "A calculation may also rest on runs that weren't added for it."]}}